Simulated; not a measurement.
{"reaction": "RuH2F3 + SiH4 → RuH3F2 + SiH3F", "what": "Exchange of ligands in the gas: F on Ru changes places with H on the Si of SiH4.", "about": "One reaction of two uncharged molecules in the gas. The first is a precursor for atomic layer or chemical vapour deposition, a fragment of one or the product of its earlier exchanges, and the other a co-reactant, etchant, by-product or radical that it may meet. Such reactions run where doses overlap, and are only analogues of those on a surface. The reaction was listed by rule, so the same pair may react faster in another way, and its molecules may never have been made. Each is taken as a monomer, though some, such as BH3 and many of Al's, dimerise. Formulas show which atoms are joined, and no multiple bonds.", "method": {"program": "PySCF 2.15.1, in Gaussian basis sets with density fitting. Elements beyond Kr have scalar-relativistic core potentials, and lighter ones no relativity.", "search": "The learned potential OrbMol-v2 searched each molecule's shapes, conformers and spins. It sought the path from random guesses with the bonds half made, and by drawing the free molecules together, and followed each saddle down on both sides. Isomers of one complex are taken to interconvert freely.", "structures": "The lowest few forms of each molecule and the lowest path's saddles were relaxed in ωB97X-D3(BJ), in def2-TZVP with def2-SVP on C and H. So were that path's intermediates, and the reactants' complex and the deepest one where the potential binds them by over 34 kJ/mol, in one whole spin. That functional also gave the harmonic vibrations (by finite differences), the dipoles, the Mayer bond orders and the Hirshfeld charges, whose free atoms are spherical, spin-restricted Hartree–Fock ones.", "energies": "Single points on those structures in def2-TZVPD, with no counterpoise correction. ωB97M-V is the main method, and each molecule has the spin that is lowest in it. Open shells are unrestricted, and so is a singlet saddle, pair's complex or molecule with a partly filled d shell, where ωB97X-D3(BJ) finds that lower. Those states were tested for stability only in that functional, from which the others start. The d⁰ molecules of Cr, Ru and Os were tested too, unless a doubt says otherwise, but are taken as open shells only where all four functionals prefer that by 8 kJ/mol or more, since exact exchange favours it. Other singlet molecules are restricted and untested. r²SCAN has no exact exchange, and usually puts barriers too low. Spin–orbit coupling is left out, but for the levels of free O, OH and halogen atoms, which are from separate first-order PBE0 runs in our DFT code.", "CCSD(T)": "On restricted Hartree–Fock orbitals with a frozen core, in def2-TZVPP, plus MP2's change on going to def2-QZVPP. It isn't extrapolated to a complete basis. Transition metals' outer s and p shells, and the d shells of Ga to Br and In to I, are correlated in these valence bases with no counterpoise correction, which overbinds their saddles and complexes (by up to 26 kJ/mol, or 39%, in a few tests in MP2).", "thermal_terms": "Ideal gases at 1 bar, of rigid rotors with unscaled harmonic vibrations, each in one conformer. The entropy of modes under about 100 cm⁻¹ is damped by Grimme's formula. All the methods share these terms."}, "known_errors": ["Against measurements on small molecules, ωB97M-V missed three of our five marks. Its reaction enthalpies are off by 7 kJ/mol on average (8%) in 27 cases with no transition metal, which passed, and by 20 (24%) in 14 with one, which missed. Its 16 rates of abstraction are off threefold on average, which passed. Its 12 other rates are off twentyfold, and their changes between like cases by 106%, which missed. The worst are its only two of transition metals: Ti(NMe2)4 with NH3 is ten million times too slow, for no known reason, and Fe(CO)4 with H2, which changes spin, 20,000 times too fast. Its 20 activation energies are off by 7 kJ/mol (42%), which missed. In that order CCSD(T), which lacks that Ti case, is off by 6%, 16%, elevenfold, eightfold and 21%. Four more cases have no calculated rate. Nearly all the rates are of silanes and germanes, and none is of Mo, W, Ru, Rh or Ir, nor of an exchange between centres, a silylation, an addition to an oxo or a transfer of O.", "In 47 random cases with a rate, most of them small, a separate search from other random starts gave one over ten times higher in 1 (2%), by 300,000 times, and over ten times lower in 2.", "DFT refines only the potential's lowest saddle for a stage, unless that fails. "], "caution": "Some of these results are doubtful; see the notes after them.", "molecules": {"RuH2F3": {"spin": "doublet", "reacting_bonds": ["Ru–F 1.80 Å, order 0.85"], "charges_e": ["Ru +0.71"], "dipole_D": 0.96, "symmetry_number": 1}, "SiH4": {"spin": "singlet", "reacting_bonds": ["Si–H 1.48 Å, order 0.96"], "charges_e": ["Si +0.29"], "dipole_D": 0.0, "symmetry_number": 12}, "RuH3F2": {"spin": "doublet", "reacting_bonds": ["Ru–H 1.57 Å, order 0.68"], "charges_e": ["Ru +0.59"], "dipole_D": 1.13, "symmetry_number": 1}, "SiH3F": {"spin": "singlet", "reacting_bonds": ["Si–F 1.61 Å, order 1.06"], "charges_e": ["Si +0.43"], "dipole_D": 1.32, "symmetry_number": 3}}, "reaction_enthalpy_at_298_K_kJ_mol": {"ωB97M-V": -262.5, "PW6B95-D3(BJ)": -249.5, "PBE0-D3(BJ)": -247.0, "r²SCAN-D4": -221.8, "CCSD(T)": -262.2, "range": "40.7 kJ/mol, 16% of their mean size", "signs": "agree"}, "of_which_zero_point_kJ_mol": -1.0, "reaction_entropy_at_298_K_J_mol_K": 18.4, "ωB97M-V_reaction_free_energy_at_1_bar_kJ_mol": {"100 °C": -269.6, "200 °C": -271.7, "300 °C": -273.9, "400 °C": -276.2}, "paths": [{"whole_spin": "doublet", "tries": 240, "path": "None was found, which doesn't show that the reaction is slow."}], "doubts": ["Some of these results are doubtful; see the notes after them."], "notes_on_the_results": {"caution": ["No quartet minimum was found for RuH2F3. In ωB97X-D3(BJ) every such start rearranged, the best to a form at least 186 kJ/mol lower, in which a new F–H bond has formed and a ligand has left the Ru. So the values below are for a high-lying doublet, and not for what would really be there."], "doubts": ["In ωB97X-D3(BJ) RuH2F3 has a quartet form at least 186 kJ/mol lower, in which a new F–H bond has formed and a ligand has left the Ru, so it may not last."]}, "run_times": ["search over shapes, conformers and spins, with the learned potential OrbMol-v2, 4 runs (5 to 6 atoms): 13 to 25 s each on 4 vCPUs (AMD EPYC, Intel Xeon).", "ωB97X-D3(BJ) relaxations and vibrations, and single points in four functionals, in PySCF, 2 runs (6 atoms): 609 to 3,064 s each on 16 vCPUs (AMD EPYC, Intel Xeon).", "ωB97X-D3(BJ) relaxations and vibrations, and single points in four functionals, in PySCF, 2 runs (5 atoms): 24 to 30 s each on 4 vCPUs (AMD EPYC).", "search for a reaction's path, with the learned potential OrbMol-v2, 2 runs (11 atoms): 263 to 446 s each on 16 vCPUs (AMD EPYC).", "CCSD(T) in a triple-zeta basis, and MP2 in that and a quadruple-zeta one, in PySCF, 2 runs (6 atoms): 357 to 1,291 s each on 8 vCPUs (AMD EPYC).", "CCSD(T) in a triple-zeta basis, and MP2 in that and a quadruple-zeta one, in PySCF, 2 runs (5 atoms): 18 to 38 s each on 4 vCPUs (AMD EPYC)."]}